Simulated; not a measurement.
{"film": "amorphous In–Ga–Zn oxide (In:Ga:Zn = 5:1:6)", "defect": "one F in place of an O", "series": "F atoms in place of O in amorphous In–Ga–Zn oxide (In:Ga:Zn = 5:1:6), from site to site", "method": "Plane-wave PAW DFT in our DFT code, at the one k-point (¼, ¼, ¼) and at the film's own fixed lattice. r²SCAN found the structures, with the middle of a smooth cutoff at 330 eV in the searches and then at 540 eV. HSE06, DD-PBE0 and HISS are single points at those structures, at 510 eV. DD-PBE0 has 1/ε∞ = 0.256 of exact exchange, by the film's calculated ε∞, and HISS is a double range-separated hybrid. An even number of electrons was relaxed without spin, and then tested for a lower magnetic state in r²SCAN, but not in the hybrids. \"HSE06, relaxed\" is no single point, but has each structure converged again in HSE06. At each charge DFT relaxed starting structures about the site. Where a first round of those gave a form of the wanted sort, with an even number of electrons, a learned potential proposed more. The lowest form of that sort was taken, which needn't be the lowest in the cell. Where hops were searched, it then settled, step by step, into any lower minimum that it reaches with its charge kept, either over less than 0.2 eV or, if that minimum is no hop away, by a way no higher than its lowest hop. The film wasn't annealed about it. At +1 it's the ion F⁻ at the chosen O's site, or within 2.5 Å of it. At −1, r²SCAN searched for a form that traps two further electrons on metals, of which one lies within 4.2 Å of that site or of the ion. Where there is none, or the level (+1/−1) lies over the conduction edge, it's a shallow donor as far as this search shows, and any such trap is at most metastable. Its starts had the ion at or beside its site, so that form and level are for an ion that has had no time to diffuse away. Parting into a neutral vacancy and a distant ion is often lower, and is estimated apart, where both were calculated. That adds the vacancy's formation energy to that of the added ion that is its cell's lowest in r²SCAN, with no interaction or barrier. Charge 0 wasn't searched, since all three traps of one electron that we tested gave it to the band in a larger cell. A hop moves the defect by over 1.5 Å, or changes which anions are bonded to each other. It keeps its charge all the way, and in r²SCAN has a barrier back of at least 0.15 eV. Ways on which the charge leaves for a band weren't aimed at, and don't count. A move of under 2.5 Å counts only if the ion both loses a metal and gains one. Changing places with an O was hardly searched. A hop may only cross the void that it's in, and leaving that can take several times as much, so the lowest doesn't show how mobile it is. Its hops were aimed at places between the film's atoms. Most leave its own site vacant, though an O may move in. Those by way of a second vacancy, which may be far lower, weren't searched. A hop's barrier is r²SCAN's highest saddle over the start, with no zero-point energy or correction for images. Where it has several, those within 0.1 eV of that one were tested too, and some lower ones, as where its prefactor is large. Its rate adds the waiting time over any of them that lengthens the wait by a quarter or more in some method. An untested one may still be the slowest. A rate is along that one way, and counts no time in any minimum but the start. A hop's end may fall further. A single hop may be undone, so these aren't the activation energies of diffusion. Climbing-image nudged elastic bands (NEBs) ran towards the likeliest neighbouring minima. A saddle was sought at each hump, and any that converged was relaxed down both sides, until saddles, or NEBs with no hump, joined the two ends, or a few rounds had run. The lowest hops found are given, with each sort of end in turn. Rates are from harmonic transition-state theory with quantum modes and no thermal expansion, times Skodje and Truhlar's tunnelling factor for a parabolic barrier. A prefactor is one saddle's rate divided by exp(−barrier/kT), so it includes the zero-point energy, which the barrier leaves out. Every method's rate has r²SCAN's prefactor, in which any other mode within 15 cm⁻¹ of zero counts as 15. The modes are the whole cell's, at the lower cutoff. Structures and charges are r²SCAN's. A way that was still unjoined after a few rounds of NEBs was dropped, unless those put it under every joined hop, in which case more were run. In, Ga and Zn count as bonded to O, F or N within 2.65, 2.35 and 2.5 Å, and to Cl within 0.35 more. Two anions are bonded within 2.1 Å, or 2.3 with Cl. A metal's count of O leaves out an added O₂. Its bond to O is broken or made if it passes that length by 0.15 Å on both sides.", "film's_making": "The film is modelled by 7 cubic, periodic and stoichiometric cells of 162 atoms, with no surface and no hydrogen of their own. A learned potential cooled each from a melt, at 10 K/ps from 1,900 to 700 K, at no pressure. 1 more of this film's cells was dropped for beginning to crystallise. r²SCAN relaxed the cells to zero pressure, though a cube keeps a shear stress of about 1 GPa, and aged them: it put a vacancy (neutral, and +2) or a proton at each O, or a hydride beside each metal atom, relaxed, undid that and relaxed again, and kept any form that was over 0.04 eV lower with no O–O or metal–metal bond. A wider search can still find lower ones. A sputtered or ALD film isn't made so, and its structure may differ.", "known_errors": "At 14 sites of seven such defects in two compositions, r²SCAN's search was repeated with about twice the starts and paths. Two, of F and Cl in an O's place, found lower starts and hadn't ended. Of the others' 14 lowest barriers, eight stayed within 0.05 eV, and six fell, by 3 to 23%, so a lower hop is often missed. Converged again in cells four times as large, in r²SCAN at the lower cutoff, 13 barriers moved by 0.06 eV (root mean square; 4% of their mean), and one of them by about 20%. Another, which moves 26 atoms, didn't converge there. At the same structures, 94 r²SCAN barriers, none of them O₂'s, differed in VASP by 0.05 eV (root mean square; 4% of their mean), and the oxide ion's by 9%. Against the RPA at the same structures, 131 barriers of F, Cl, N₂ and the oxide ion differed by 8% in r²SCAN, 4% in HSE06, 5% in DD-PBE0 and 14% in HISS (root mean squares, over their mean of 1.3 eV). These defects' prefactors weren't tested, and nor was the harmonic approximation.", "lab_check": "We know of no measured barrier or rate that is surely this defect's, so these values are unchecked.", "cell": {"atoms": "In30 Ga6 Zn36 O90", "side_Å": 12.78, "film's_density_g/cm³": 6.14}, "site": "cell 3, site 97 (In4), an O that was chosen at random, apart from its cell's others", "charges": [{"charge": "+1", "start": {"it_is": "a fluoride ion", "its_anions": [{"atom": "F", "its_metals_(and_how_many_O_each_has)": "In at 2.08 Å (5 O), In at 2.08 Å (5 O)", "Bader_charge_e": -0.79}]}, "search": "36 relaxations at neighbouring places, 29 NEBs and 33 saddles, some of which may be the same", "hops": [{"hop": "F moves to another place", "its_move_Å": 3.48, "its_metals": {"kept": "none", "lost": "In2", "gained": "InZn"}, "from_its_site_at_the_start_and_the_end_Å": [1.3, 2.9], "an_O_ends_within_1_Å_of_where_it_was": false, "saddles_on_the_way": 3, "film's_change": {"furthest_move": "F by 3.48 Å", "move_over_0.5_Å": "1 F, 3 O, 3 Zn and 3 In", "bonds_broken": "2 In–O and 4 Zn–O", "bonds_made": "4 In–O and 3 Zn–O"}, "saddle": {"its_unstable_mode_moves_most": "F", "its_anions": [{"atom": "F", "its_metals_(and_how_many_O_each_has)": "In at 2.13 Å (4 O), Zn at 2.29 Å (4 O), In at 2.45 Å (4 O)", "Bader_charge_e": -0.8}], "atoms_within_3.5_Å_of_the_moving_F_xyz": "F 0.00 0.00 0.00; In -2.03 0.65 -0.12; Zn 0.87 -1.23 -1.72; In 0.47 0.25 2.39; O -1.43 0.82 1.92; O -0.81 -2.09 -1.29; O 1.99 1.22 1.39; O 2.33 0.08 -1.46; Ga 2.81 -0.04 0.30; O 2.20 -1.59 1.13; In -1.50 -2.50 0.70; O 0.02 2.12 -2.51; O -2.47 0.53 -2.12; Zn 1.85 1.87 -2.04; O -3.16 -0.99 0.71", "imaginary_wavenumber_cm⁻¹": 82}, "end": {"it_is": "a fluoride ion", "its_anions": [{"atom": "F", "its_metals_(and_how_many_O_each_has)": "Zn at 2.04 Å (3 O), In at 2.17 Å (5 O)", "Bader_charge_e": -0.79}]}, "end_over_the_start_eV": {"r²SCAN": -0.81, "HSE06": -0.91, "DD-PBE0": -0.92, "HISS": -1.07, "HSE06, relaxed": -0.92}, "barrier_eV": {"r²SCAN": 0.8, "HSE06": 0.81, "DD-PBE0": 0.81, "HISS": 0.78, "HSE06, relaxed": 0.79}, "barrier's_range_across_methods": {"eV": 0.02, "percent_of_their_mean": 3}, "zero-point_change_eV": 0.03, "rates": {"100 °C": {"prefactor_THz": 0.53, "log10_of_the_rate_per_second": {"r²SCAN": 1.0, "HSE06": 0.8, "DD-PBE0": 0.8, "HISS": 1.1, "HSE06, relaxed": 1.0}, "range_in_decades": 0.3}, "250 °C": {"prefactor_THz": 0.61, "log10_of_the_rate_per_second": {"r²SCAN": 4.1, "HSE06": 4.0, "DD-PBE0": 4.0, "HISS": 4.2, "HSE06, relaxed": 4.1}, "range_in_decades": 0.2}, "400 °C": {"prefactor_THz": 0.64, "log10_of_the_rate_per_second": {"r²SCAN": 5.8, "HSE06": 5.8, "DD-PBE0": 5.8, "HISS": 5.9, "HSE06, relaxed": 5.9}, "range_in_decades": 0.2}}}], "barriers_of_the_other_hops_that_were_found,_in_r²SCAN_at_the_lower_cutoff_eV": [1.06, 1.43, 1.66, 1.96, 2.1, 2.44], "notes": ["While its hops were searched, it settled 0.06 eV under the first search's lowest form, in r²SCAN, and they start from there.", "r²SCAN's search also met a minimum 0.87 eV under the start, with the defect 3.6 Å away and 6 of the atoms moved by over 0.5 Å."]}], "note_on_the_runs": "A run of rough relaxations has up to four, with the time of all and the steps of the longest.", "run_times": ["rough r²SCAN relaxations of a search, in our DFT code, 10 runs (162 atoms): 415 to 1,574 s each on 4 vCPUs (AMD EPYC, Intel Xeon).", "rough r²SCAN bands, with their saddles and descents, in our DFT code, 29 runs (162 atoms): 333 to 4,308 s each on 4 vCPUs (AMD EPYC, Intel Xeon).", "r²SCAN saddle search and single point, in our DFT code (162 atoms): 174 s on 8 vCPUs (AMD EPYC).", "single points in HSE06, DD-PBE0, HISS, with the search for lower states, in our DFT code, 2 runs (162 atoms): 39 to 58 s each on one H100.", "HSE06 saddle search and single point, in our DFT code (162 atoms): 48 s on one H100.", "r²SCAN relaxation and single point, in our DFT code (162 atoms): 229 s on 8 vCPUs (Intel Xeon).", "HSE06 relaxation and single point, in our DFT code (162 atoms): 29 s on one H100.", "the whole cell's rough r²SCAN force constants, by finite differences, in our DFT code, 2 runs (162 atoms): 192 to 210 s each on one H100."]}